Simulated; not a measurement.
{"property": "how strain changes a point defect's energies", "host": "β-Si3N4", "formula": "Si3N4", "defect": "an interstitial N", "symbol": "N_i", "method": "Plane-wave PAW DFT, in a supercell of 168 sites with one k-point away from Γ, Gaussian smearing of 0.01 eV and no symmetry, at 0 K and without vibrations, dispersion or spin–orbit coupling. Each charge starts from its own lowest site, structure and spin, which a search of many sites, rebonded shapes and random moves had found in r²SCAN and HSE06, without strain. HSE06 relaxed the atoms to 0.005 eV/Å without strain, and to 0.01 at each strain of the series. DD-r²SCAN and r²SCAN each moved the atoms again, without strain. Each method has its own lattice and elastic constants, and its cutoff's middle is 510 eV in HSE06, 570 eV in DD-r²SCAN and 570 eV in r²SCAN. DD-r²SCAN is a dielectric-dependent global hybrid on r²SCAN, whose 24.8% of exact exchange is the inverse of r²SCAN's optical permittivity. Each relaxed cell was searched for lower electronic states, with an open shell's net spin held. A strained one starts from the unstrained structure and magnetic order, so another form may come lower under strain. Dipoles come from the stress less the perfect supercell's, averaged over the defect's own symmetry. Charged formation energies have Kumagai and Oba's correction, with r²SCAN's static permittivity and its slope in the strain. Their dipoles take the band edge's own slope, in place of the program's estimated offset.", "known_error": "Against measurements, and as a share of their mean size, HSE06 missed the volumes of 12 dopants in Si, Ge, GaAs and diamond by 20% on average, the pressure shifts of 16 levels in Si, Ge, GaAs and InP by 19%, and the traceless dipoles of 6 defects in Si and diamond by 26%, with every clear sign right. Most of those levels' shifts are largely the band's own. No other host was checked, and so no oxide or nitride.", "definitions": "Strain and stress are positive in tension. The conventional cell's a lies along x and its b in the plane of x and y, and tensors are listed as xx, yy, zz, yz, xz and xy. The elastic dipole is minus the formation energy's slope in the strain, with the atoms' chemical potentials fixed. The relaxation volume is that energy's slope in the pressure, where 1 Å³ is 6.24 meV/GPa. It's the crystal's change of volume at a fixed number of sites. An atom's listed neighbours are only its nearest, and may leave out bonds that are over about a tenth longer. A charged defect's values depend on where its electrons go, and have the Fermi level tied to the valence band's top unless they name the conduction band. Where a strain splits either edge, dipoles and slopes take its mean, while the series takes the highest valence state and the lowest conduction one. Under biaxial strain the crystal is a film on the named plane with a free face, and under uniaxial stress a bar along the named direction with free sides, both by linear elasticity. Slopes are for the printed orientation under each equivalent plane or direction. The series takes at each sign the one that lowers the energy most, as if the defect could turn. Each charge is oriented and turned by itself, so the difference of two charges' printed slopes needn't be a level's. The values hold only for the printed form and its copies under the host's symmetry. Any form on an unlike site or along an unlike bond wasn't strained, though it can lie close in energy and have slopes of the other sign.", "notes": ["By the search it can also take the charge -3 and +2, at which it wasn't strained.", "All the methods share a supercell and k-point that needn't have the host's symmetry. Where an unpaired electron has nearly equal orbitals to choose from, that can pick one or turn the dipole.", "At a biaxial strain of -2% in HSE06, the charge -1 may have changed its form, as an atom moved 0.33 Å.", "At a biaxial strain of -1% in HSE06, the charge -1 may have changed its form, as an atom moved 0.31 Å and its energy is 25 meV lower than the stresses account for.", "At a biaxial strain of +2% in HSE06, the charge -1 may have changed its form, as an atom moved 0.48 Å and its energy is 210 meV lower than the stresses account for."], "host_crystal": {"space_group": "P6_3/m", "a_b_c_Å": {"HSE06": [7.598, 7.598, 2.903], "DD-r²SCAN": [7.566, 7.566, 2.892], "r²SCAN": [7.605, 7.605, 2.906]}, "volume_per_atom_Å3": {"HSE06": 10.36, "DD-r²SCAN": 10.24, "r²SCAN": 10.4}, "bulk_modulus_GPa": {"HSE06": 257, "DD-r²SCAN": 269, "r²SCAN": 254}, "elastic_constants_in_HSE06_GPa": {"C11": 439, "C12": 199, "C13": 116, "C33": 571, "C44": 109, "C66": 120}, "band_gap_eV": {"HSE06": 5.78, "DD-r²SCAN": 7.01, "r²SCAN": 4.99}, "gap_under_pressure_meV_per_GPa": {"HSE06": 13.8, "DD-r²SCAN": 14.1, "r²SCAN": 14.4}, "dipole_to_add_per_unit_charge_for_the_conduction_band_in_HSE06_eV": [-4.3, -4.3, 21.1, 0.0, 0.0, 0.0]}, "states": [{"charge": 1, "net_spin_μB": 0, "structure_in_HSE06": {"point_group_within_0.1_Å": "m", "in_words": "One N has 1 N at 1.22 Å and 2 Si at 1.77 to 1.87 Å, and lies 0.66 Å from a site of N, which in the perfect crystal has 3 neighbours at a mean 1.73 Å. One N has 1 N at 1.22 Å and 2 Si at 1.76 to 1.86 Å, and lies 0.60 Å from a site of N, which in the perfect crystal has 3 neighbours at a mean 1.73 Å. The host's other largest moves are Si by 0.46 Å, Si by 0.42 Å and N by 0.32 Å.", "nearest_atoms_Å": ["N -0.26 0.55 0.00", "N 0.26 -0.55 0.00", "Si 1.89 -1.22 0.00", "Si 0.36 2.22 0.00", "Si -1.59 -0.76 0.00", "N -1.23 2.77 0.00"]}, "Bader_charges_and_volumes_in_HSE06": "N -0.87 e and 10.0 Å³; N -0.92 e and 10.3 Å³; the perfect host's N -2.39 e and 15.7 Å³; the perfect host's Si +3.19 e and 3.2 Å³", "elastic_dipole_eV": {"HSE06": [18.1, 28.4, 9.6, 0.0, 0.0, -0.6], "DD-r²SCAN": [18.5, 29.3, 9.6, 0.0, 0.0, -0.7], "r²SCAN": [18.0, 27.8, 9.3, 0.0, 0.0, -0.4]}, "relaxation_volume_Å3": {"HSE06": 11.9, "DD-r²SCAN": 11.6, "r²SCAN": 11.8}, "relaxation_volume_with_the_Fermi_level_at_the_conduction_band_Å3": {"HSE06": 14.1, "DD-r²SCAN": 13.9, "r²SCAN": 14.1}, "slopes_of_the_formation_energy": {"meV_per_%_of_biaxial_strain": {"(0 0 1)": {"HSE06": -425, "DD-r²SCAN": -440, "r²SCAN": -422}}, "meV_per_%_of_strain_under_uniaxial_stress": {"[1 0 0]": {"HSE06": -50, "DD-r²SCAN": -50, "r²SCAN": -52}, "[1 1 0]": {"HSE06": -152, "DD-r²SCAN": -157, "r²SCAN": -152}, "[0 1 0]": {"HSE06": -166, "DD-r²SCAN": -173, "r²SCAN": -161}}}}, {"charge": 0, "net_spin_μB": 1, "structure_in_HSE06": {"point_group_within_0.04_Å": "m", "in_words": "One N lies between the sites, with 1 N at 1.30 Å and 2 Si at 1.68 to 1.82 Å. One N has 1 N at 1.30 Å and 2 Si at 1.70 to 1.75 Å, and lies 0.58 Å from a site of N, which in the perfect crystal has 3 neighbours at a mean 1.73 Å. The host's other largest moves are Si by 0.44 Å, N by 0.42 Å and Si by 0.31 Å. The largest moments, in μB, are 0.39 on N and 0.33 on N.", "nearest_atoms_Å": ["N -0.27 0.59 0.00", "N 0.27 -0.59 0.00", "Si 0.40 2.13 0.00", "Si 1.84 -1.25 0.00", "Si -1.47 -0.79 0.00", "N -1.15 2.82 0.00"]}, "Bader_charges_and_volumes_in_HSE06": "N -1.18 e and 10.8 Å³; N -1.30 e and 11.1 Å³", "elastic_dipole_eV": {"HSE06": [15.8, 29.9, 8.6, 0.0, 0.0, -2.4], "DD-r²SCAN": [16.2, 30.9, 8.7, 0.0, 0.0, -2.6], "r²SCAN": [15.7, 29.9, 8.4, 0.0, 0.0, -2.5]}, "relaxation_volume_Å3": {"HSE06": 11.5, "DD-r²SCAN": 11.3, "r²SCAN": 11.6}, "slopes_of_the_formation_energy": {"meV_per_%_of_biaxial_strain": {"(0 0 1)": {"HSE06": -422, "DD-r²SCAN": -436, "r²SCAN": -423}}, "meV_per_%_of_strain_under_uniaxial_stress": {"[1 0 0]": {"HSE06": -21, "DD-r²SCAN": -21, "r²SCAN": -22}, "[1 1 0]": {"HSE06": -142, "DD-r²SCAN": -146, "r²SCAN": -142}, "[0 1 0]": {"HSE06": -201, "DD-r²SCAN": -210, "r²SCAN": -203}}}}, {"charge": -1, "net_spin_μB": 0, "structure_in_HSE06": {"point_group_within_0.1_Å": "1", "in_words": "One N has 1 N at 1.51 Å and 2 Si at 1.67 to 1.73 Å, and lies 0.57 Å from a site of N, which in the perfect crystal has 3 neighbours at a mean 1.73 Å. One N lies between the sites, with 1 N at 1.51 Å and 2 Si at 1.70 to 1.84 Å.", "nearest_atoms_Å": ["N 0.59 0.39 0.28", "N -0.59 -0.39 -0.28", "Si 0.18 1.17 1.69", "Si 0.19 -1.87 0.04", "Si 0.12 0.99 -1.28"]}, "Bader_charges_and_volumes_in_HSE06": "N -1.63 e and 13.8 Å³; N -1.60 e and 11.0 Å³", "elastic_dipole_eV": {"HSE06": [3.9, 18.9, 13.3, 1.7, 0.1, 7.3], "DD-r²SCAN": [3.8, 19.7, 13.6, 1.6, 0.1, 8.2], "r²SCAN": [3.7, 19.0, 13.2, 1.4, 0.1, 7.9]}, "relaxation_volume_Å3": {"HSE06": 7.5, "DD-r²SCAN": 7.3, "r²SCAN": 7.5}, "relaxation_volume_with_the_Fermi_level_at_the_conduction_band_Å3": {"HSE06": 5.3, "DD-r²SCAN": 5.1, "r²SCAN": 5.2}, "slopes_of_the_formation_energy": {"meV_per_%_of_biaxial_strain": {"(0 0 1)": {"HSE06": -174, "DD-r²SCAN": -180, "r²SCAN": -174}}, "meV_per_%_of_strain_under_uniaxial_stress": {"[1 0 0]": {"HSE06": 57, "DD-r²SCAN": 62, "r²SCAN": 59}, "[1 1 0]": {"HSE06": -194, "DD-r²SCAN": -210, "r²SCAN": -202}, "[0 1 0]": {"HSE06": -13, "DD-r²SCAN": -8, "r²SCAN": -8}}}}], "levels": [{"transition": "(+1/0)", "above_the_valence_band_eV": {"HSE06": 1.18, "DD-r²SCAN": 1.6, "r²SCAN": 0.58}, "growth_of_its_distance_from_the_valence_band_meV_per_GPa": {"HSE06": -2, "DD-r²SCAN": -2, "r²SCAN": -2}, "growth_of_its_distance_from_the_conduction_band_meV_per_GPa": {"HSE06": 16, "DD-r²SCAN": 16, "r²SCAN": 16}}, {"transition": "(0/-1)", "above_the_valence_band_eV": {"HSE06": 2.13, "DD-r²SCAN": 2.7, "r²SCAN": 1.51}, "growth_of_its_distance_from_the_valence_band_meV_per_GPa": {"HSE06": -25, "DD-r²SCAN": -25, "r²SCAN": -25}, "growth_of_its_distance_from_the_conduction_band_meV_per_GPa": {"HSE06": 39, "DD-r²SCAN": 39, "r²SCAN": 40}}], "agreement_of_the_methods": "Each of the defect's volumes and slopes has 3 methods. Of the 20 that aren't close to zero, they agree on every sign, and their range is a median 3% of the largest size. They agree on the order of the charges' volumes.", "series_in_HSE06": {"hydrostatic_pressure": {"volume_change_%": [-1.5, 0.0, 1.5], "pressure_GPa": [3.96, 0.0, -3.74], "band_gap_eV": [5.837, 5.784, 5.731], "charge_+1": {"change_in_formation_energy_meV": [288, 0, -283], "the_same_at_the_conduction_band_meV": [341, 0, -336], "mean_distance_from_N_to_its_1_nearest_N_Å": [1.221, 1.222, 1.223]}, "charge_0": {"change_in_formation_energy_meV": [279, 0, -275], "mean_distance_from_N_to_its_1_nearest_N_Å": [1.303, 1.304, 1.306]}, "charge_-1": {"change_in_formation_energy_meV": [176, 0, -181], "mean_distance_from_N_to_its_1_nearest_N_Å": [1.519, 1.51, 1.504]}, "(+1/0)_above_the_valence_band_eV": [1.17, 1.179, 1.187], "(0/-1)_above_the_valence_band_eV": [2.025, 2.127, 2.221]}, "biaxial_strain_on_(0 0 1)": {"strain_%": [-2.0, -1.0, 0.0, 1.0, 2.0], "stress_GPa": [-12.24, -6.02, 0.0, 5.8, 11.34], "volume_change_per_unit_strain": 1.59, "band_gap_eV": [5.433, 5.61, 5.784, 5.918, 5.763], "rise_of_the_valence_top_beyond_its_mean_slope_meV": [2, 1, 0, 1, 4], "charge_+1": {"change_in_formation_energy_meV": [838, 423, 0, -427, -853], "the_same_at_the_conduction_band_meV": [488, 249, 0, -293, -874], "mean_distance_from_N_to_its_1_nearest_N_Å": [1.219, 1.22, 1.222, 1.223, 1.225]}, "charge_0": {"change_in_formation_energy_meV": [827, 419, 0, -424, -847], "mean_distance_from_N_to_its_1_nearest_N_Å": [1.301, 1.302, 1.304, 1.306, 1.309]}, "charge_-1": {"change_in_formation_energy_meV": [122, 79, 0, -186, -707], "mean_distance_from_N_to_its_1_nearest_N_Å": [1.539, 1.551, 1.51, 1.498, 1.405]}, "(+1/0)_above_the_valence_band_eV": [1.167, 1.174, 1.179, 1.183, 1.185], "(0/-1)_above_the_valence_band_eV": [1.422, 1.788, 2.127, 2.365, 2.268]}, "uniaxial_stress_along_[1 0 0]_unless_another_is_named": {"strain_%": [-1.0, 0.0, 1.0], "stress_GPa": [-3.38, 0.0, 3.43], "volume_change_per_unit_strain": 0.46, "band_gap_eV": [5.732, 5.784, 5.831], "charge_+1": {"direction": ["[1 0 0]", null, "[0 1 0]"], "change_in_formation_energy_meV": [44, 0, -168], "the_same_at_the_conduction_band_meV": [-8, 0, -121], "mean_distance_from_N_to_its_1_nearest_N_Å": [1.221, 1.222, 1.222]}, "charge_0": {"direction": ["[1 0 0]", null, "[0 1 0]"], "change_in_formation_energy_meV": [16, 0, -202], "mean_distance_from_N_to_its_1_nearest_N_Å": [1.304, 1.304, 1.306]}, "charge_-1": {"direction": ["[1 0 0]", null, "[1 1 0]"], "change_in_formation_energy_meV": [-60, 0, -201], "mean_distance_from_N_to_its_1_nearest_N_Å": [1.515, 1.51, 1.516]}, "(+1/0)_above_the_valence_band_eV": [1.151, 1.179, 1.145], "(0/-1)_above_the_valence_band_eV": [2.051, 2.127, 2.129]}}, "run_times": ["HSE06 relaxation and search for lower states of the perfect supercell, in the DFT code (168 atoms): 25 s on one H200.", "HSE06 relaxation and search for lower states, in the DFT code, 3 runs (169 atoms): 25 to 33 s each on one H200.", "HSE06 relaxations and searches for lower states under strain of the perfect supercell, in the DFT code, 4 runs (168 atoms): 36 to 72 s each on one H200.", "HSE06 relaxations and searches for lower states under strain, in the DFT code, 3 runs (169 atoms): 149 to 168 s each on one H200.", "HSE06 relaxations and searches for lower states under strain of the perfect supercell, in the DFT code (168 atoms): 38 s on one H100.", "HSE06 relaxation and search for lower states, in the DFT code (169 atoms): 27 s on one H100.", "DD-r²SCAN relaxation and search for lower states of the perfect supercell, in the DFT code (168 atoms): 33 s on one H100.", "DD-r²SCAN relaxation and search for lower states, in the DFT code, 3 runs (169 atoms): 30 to 51 s each on one H200.", "r²SCAN relaxation and search for lower states of the perfect supercell, in the DFT code (168 atoms): 95 s on 8 vCPUs (AMD EPYC).", "r²SCAN relaxation and search for lower states, in the DFT code, 3 runs (169 atoms): 157 to 262 s each on 8 vCPUs (AMD EPYC)."]}